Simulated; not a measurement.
{"material": "P6₃/mmc WS₂(0001) on P-43m Cu₃TaS₄(110)", "family": "junctions of semiconductors and insulators", "design": {"substrate": "Cu3TaS4", "film": "WS2", "fit": 1}, "method": "One abrupt interface between two stoichiometric slabs in vacuum, at 0 K, with the film strained to the substrate. Indices are on the axes of each space group's standard setting. Each crystal was relaxed beforehand in r²SCAN+rVV10 in VASP. The learned potential PET-MAD ranked its faces and endings, and with D3 chose the arrangement, and but for magnetic metals and some other magnets set the film's thinning and inner displacements and each slab's far face, which DFT holds as they are. r²SCAN+rVV10 in our DFT code (PAW, 480 eV, dipole correction) relaxed up to 6 Å on each side of the interface, and the same atoms of each slab alone, for up to three pairs of endings. The values are those of the pair with the highest work of separation less the cost of its two cuts, which is the potential's less what the bare slabs gain in DFT. Band edges are those of the unstrained bulk crystals in HSE06, plus any spin–orbit shift from r²SCAN in VASP, lined up by the atoms' potentials in each slab's middle, and followed to the interface along any field there.", "check_against_measurements": {"summary": "The valence offsets were compared with published measurements on 103 pairs, whatever face was measured, and the conduction offsets on 40, many of them derived from measured gaps. They were 0.91 and 0.93 eV off (root mean square). Half of the valence offsets were within 0.38 eV, but 19 missed by over 1 eV, and the worst by 3.9 eV. Sorted afterwards, those with a face that is said to be made neutral by a partly filled plane, or with a warning of a field, did no better than predicting no change, and those with a gap of over 6 eV were about 1.2 eV off. The work and the dipole are unchecked. About a fifth of the library was added after this comparison: most of its magnets, ordered alloys and semimetals, every crystal of over 24 atoms, and those with Pr, Nd or a noble gas.", "properties": {"valence offset": {"bar": "missed, with a mean error in a change of 0.92 eV, against a bar of 0.35 and 1.76 for predicting no change", "least_change_taken_as_resolved": "0.95 eV"}, "conduction offset": {"bar": "missed, with a mean error in a change of 0.70 eV, against a bar of 0.35 and 1.42 for predicting no change", "least_change_taken_as_resolved": "0.95 eV"}}}, "warnings": ["Nothing tests how far the two crystals would react in time, or whether this interface could be grown. Other faces, endings or oxygen contents can give very different values."], "caution": "Some of these results are doubtful; see the notes after them.", "substrate": {"formula": "Cu3TaS4", "space_group": "P-43m", "lattice_lengths_A": [5.448, 5.448, 5.448], "face": "(110)", "cells_in_the_ending": 1, "outer_planes_before_relaxing": "CuS, CuTaS₂ at 1.9 Å (the cut goes through a plane of Cu₂S₂, and leaves it partly filled, with CuS)", "on_the_relaxed_bare_face": "each element's outermost atom lies at a depth of 0.0 Å for S, 0.4 Å for Cu and 1.8 Å for Ta", "hse06_gap_eV": 2.85, "r2scan_rvv10_gap_without_spin_orbit_coupling_eV": 2.06, "spin_orbit_coupling_included": true, "bare_ionisation_energy_eV": 5.61, "bare_electron_affinity_eV": 2.76}, "film": {"formula": "WS2", "space_group": "P6_3/mmc", "lattice_lengths_A": [3.167, 3.167, 12.419], "face": "(0001)", "cells_in_the_ending": 1, "outer_planes_before_relaxing": "S, W at 1.6 Å", "on_the_relaxed_bare_face": "each element's outermost atom lies at a depth of 0.0 Å for S and 1.6 Å for W", "note": "The lattice lengths are the unstrained crystal's, and the bare levels the strained film's.", "hse06_gap_eV": 1.5, "r2scan_rvv10_gap_without_spin_orbit_coupling_eV": 1.11, "spin_orbit_coupling_included": true, "bare_ionisation_energy_eV": 5.36, "bare_electron_affinity_eV": 3.85}, "fit": "10 cells of WS₂(0001) on 2 of Cu₃TaS₄(110), with [1-100] along [001], in 84.0 Å² and 200 atoms; the film is strained by −0.7% and −2.7% in the plane and +1.3% along its normal", "values": {"valence_offset_eV": -0.23, "conduction_offset_eV": -1.57, "work_of_separation_J_per_m2": 0.39, "shortest_distance_across_A": 2.21, "interface_dipole_eV": -0.48, "alignment": "staggered (type II), with the lower conduction edge in WS₂ and the higher valence edge in Cu₃TaS₄"}, "standard_errors": {}, "definitions": {"valence_offset_eV": "The film's valence edge less the substrate's.", "conduction_offset_eV": "The film's conduction edge less the substrate's.", "work_of_separation_J_per_m2": "The energy to part the interface into two relaxed slabs, with the film still strained.", "shortest_distance_across_A": "The shortest distance between an atom of the substrate and one of the film.", "interface_dipole_eV": "How far joining raises the film's levels against the substrate's, from where a common vacuum level puts them."}, "search": ["the learned potential PET-MAD, with D3's dispersion, relaxed 32 placings, and has a work of separation of 0.49 J/m² for this one", "Cu₃TaS₄ ends, before relaxing and in one cell of its face, in CuS, CuTaS₂ at 1.9 Å (the cut goes through a plane of Cu₂S₂, and leaves it partly filled, with CuS)", "WS₂ ends, before relaxing and in one cell of its face, in S, W at 1.6 Å"], "other_endings": [], "bonding": "shortest distance across 2.21 Å (S–Cu, the film's atom first); contacts within 1.17 times their covalent radii and 0.7 Å of both atoms' shortest: S–Cu 2.4 per nm² at 2.21–2.32 Å", "structure": {"cell_A": [[5.448, 0.0, 0.0], [0.0, 15.409, 0.0], [0.0, 0.0, 57.6]], "symbols": "Cu S Cu Ta S S S Cu Cu S Cu Ta S S S Cu Cu S Cu Ta S S S Cu Cu S Cu Ta S S S Cu Cu S Cu Ta S S S Cu Cu S Cu Ta S S S Cu Cu S Cu Ta S S S Cu Cu S Cu Ta S S S Cu Cu S Cu Ta S S S Cu Cu S Cu Ta S S S Cu S W S S W S S W S S W S S W S S W S S W S S W S S W S S W S S W S S W S S W S S W S S W S S W S S W S S W S S W S S W S S W S S W S S W S S W S S W S S W S S W S S W S S W S S W S S W S S W S S W S S W S S W S S W S S W S S W S S W S S W S", "substrate_atoms": 80, "positions_from_the_learned_potential_A": [[2.97, 6.0, 7.51], [4.17, 4.21, 7.06], [0.02, 3.92, 8.97], [2.74, 3.85, 8.87], [1.4, 5.8, 9.06], [1.37, 2.04, 8.92], [4.04, 3.8, 10.79], [2.65, 1.92, 10.83], [2.78, 5.72, 10.91], [4.05, 15.41, 10.91], [0.0, 0.0, 12.79], [2.72, 0.0, 12.79], [1.39, 1.89, 12.79], [1.39, 5.82, 12.79], [4.06, 0.0, 14.67], [2.72, 5.78, 14.71], [2.72, 1.93, 14.71], [4.06, 3.85, 14.75], [0.0, 3.85, 16.64], [2.72, 3.85, 16.64], [1.39, 5.74, 16.64], [1.39, 1.97, 16.64], [4.06, 3.85, 18.53], [2.72, 1.93, 18.57], [2.72, 5.78, 18.57], [4.06, 0.0, 18.61], [0.0, 0.0, 20.49], [2.72, 0.0, 20.49], [1.39, 1.89, 20.49], [1.39, 5.82, 20.49], [4.07, 0.03, 22.36], [2.72, 5.83, 22.51], [2.78, 1.98, 22.29], [4.07, 3.92, 22.38], [0.08, 3.84, 24.18], [2.79, 3.71, 24.3], [1.53, 5.66, 24.6], [1.38, 1.94, 24.12], [4.24, 3.48, 26.03], [2.76, 5.15, 26.48], [2.97, 13.7, 7.51], [4.17, 11.92, 7.06], [0.02, 11.63, 8.97], [2.74, 11.56, 8.87], [1.4, 13.5, 9.06], [1.37, 9.74, 8.92], [4.04, 11.51, 10.79], [2.65, 9.62, 10.83], [2.78, 13.43, 10.91], [4.05, 7.7, 10.91], [0.0, 7.7, 12.79], [2.72, 7.7, 12.79], [1.39, 9.59, 12.79], [1.39, 13.52, 12.79], [4.06, 7.7, 14.67], [2.72, 13.48, 14.71], [2.72, 9.63, 14.71], [4.06, 11.56, 14.75], [0.0, 11.56, 16.64], [2.72, 11.56, 16.64], [1.39, 13.44, 16.64], [1.39, 9.67, 16.64], [4.06, 11.56, 18.53], [2.72, 9.63, 18.57], [2.72, 13.48, 18.57], [4.06, 7.7, 18.61], [0.0, 7.7, 20.49], [2.72, 7.7, 20.49], [1.39, 9.59, 20.49], [1.39, 13.52, 20.49], [4.04, 7.75, 22.38], [2.71, 13.54, 22.47], [2.7, 9.7, 22.4], [4.04, 11.63, 22.44], [0.1, 11.7, 24.19], [2.81, 11.59, 24.4], [1.53, 13.55, 24.51], [1.41, 9.8, 24.29], [4.3, 11.69, 26.11], [2.84, 13.41, 26.42], [1.98, 3.55, 50.54], [2.89, 2.01, 48.96], [1.97, 3.55, 47.38], [2.89, 2.02, 44.33], [1.98, 3.56, 42.75], [2.89, 2.02, 41.17], [1.98, 3.56, 38.04], [2.89, 2.02, 36.46], [1.98, 3.56, 34.88], [2.9, 2.0, 31.78], [1.99, 3.56, 30.23], [2.89, 2.04, 28.62], [1.98, 6.64, 50.54], [2.89, 5.09, 48.96], [1.97, 6.64, 47.38], [2.89, 5.1, 44.33], [1.98, 6.64, 42.75], [2.89, 5.1, 41.17], [1.98, 6.64, 38.04], [2.89, 5.1, 36.46], [1.98, 6.64, 34.88], [2.89, 5.09, 31.82], [1.96, 6.67, 30.28], [2.88, 5.16, 28.68], [4.7, 5.09, 50.54], [0.16, 3.55, 48.96], [4.7, 5.1, 47.38], [0.17, 3.56, 44.33], [4.7, 5.1, 42.75], [0.17, 3.56, 41.17], [4.71, 5.1, 38.04], [0.17, 3.56, 36.46], [4.71, 5.1, 34.88], [0.17, 3.54, 31.81], [4.71, 5.11, 30.25], [0.19, 3.59, 28.67], [1.98, 9.72, 50.54], [2.89, 8.18, 48.96], [1.97, 9.72, 47.38], [2.89, 8.18, 44.33], [1.98, 9.72, 42.75], [2.89, 8.18, 41.17], [1.98, 9.72, 38.04], [2.89, 8.18, 36.46], [1.98, 9.72, 34.88], [2.89, 8.18, 31.87], [1.97, 9.72, 30.3], [2.89, 8.2, 28.7], [4.7, 8.18, 50.54], [0.16, 6.64, 48.96], [4.7, 8.18, 47.38], [0.17, 6.64, 44.33], [4.7, 8.18, 42.75], [0.17, 6.64, 41.17], [4.71, 8.18, 38.04], [0.17, 6.64, 36.46], [4.71, 8.18, 34.88], [0.16, 6.63, 31.85], [4.7, 8.19, 30.29], [0.17, 6.67, 28.68], [1.98, 12.8, 50.54], [2.89, 11.26, 48.96], [1.97, 12.8, 47.38], [2.89, 11.26, 44.33], [1.98, 12.81, 42.75], [2.89, 11.27, 41.17], [1.98, 12.8, 38.04], [2.89, 11.26, 36.46], [1.98, 12.8, 34.88], [2.89, 11.29, 31.85], [1.98, 12.81, 30.24], [2.88, 11.23, 28.72], [4.7, 11.26, 50.54], [0.16, 9.72, 48.96], [4.7, 11.26, 47.38], [0.17, 9.72, 44.33], [4.7, 11.26, 42.75], [0.17, 9.72, 41.17], [4.71, 11.26, 38.04], [0.17, 9.72, 36.46], [4.71, 11.26, 34.88], [0.15, 9.74, 31.87], [4.7, 11.27, 30.27], [0.17, 9.72, 28.7], [1.98, 0.47, 50.54], [2.89, 14.34, 48.96], [1.97, 0.47, 47.38], [2.89, 14.35, 44.33], [1.98, 0.48, 42.75], [2.89, 14.35, 41.17], [1.98, 0.48, 38.04], [2.89, 14.34, 36.46], [1.98, 0.48, 34.88], [2.9, 14.38, 31.77], [1.98, 0.47, 30.16], [2.89, 14.3, 28.57], [4.7, 14.34, 50.54], [0.16, 12.8, 48.96], [4.7, 14.34, 47.38], [0.17, 12.81, 44.33], [4.7, 14.35, 42.75], [0.17, 12.81, 41.17], [4.71, 14.34, 38.04], [0.17, 12.8, 36.46], [4.71, 14.34, 34.88], [0.17, 12.84, 31.81], [4.71, 14.35, 30.18], [0.19, 12.78, 28.67], [4.7, 2.01, 50.54], [0.16, 0.47, 48.96], [4.7, 2.01, 47.38], [0.17, 0.48, 44.33], [4.7, 2.02, 42.75], [0.17, 0.48, 41.17], [4.71, 2.02, 38.04], [0.17, 0.48, 36.46], [4.71, 2.02, 34.88], [0.18, 0.48, 31.76], [4.7, 2.02, 30.2], [0.16, 0.49, 28.59]], "relaxed_positions_A": [[2.97, 6.0, 7.51], [4.17, 4.21, 7.06], [0.02, 3.92, 8.97], [2.74, 3.85, 8.87], [1.4, 5.8, 9.06], [1.37, 2.04, 8.92], [4.04, 3.8, 10.79], [2.65, 1.92, 10.83], [2.78, 5.72, 10.91], [4.05, 15.41, 10.91], [0.0, 0.0, 12.79], [2.72, 0.0, 12.79], [1.39, 1.89, 12.79], [1.39, 5.82, 12.79], [4.06, 0.0, 14.67], [2.72, 5.78, 14.71], [2.72, 1.93, 14.71], [4.06, 3.85, 14.75], [0.0, 3.85, 16.64], [2.72, 3.85, 16.64], [1.39, 5.74, 16.64], [1.39, 1.97, 16.64], [4.06, 3.85, 18.53], [2.72, 1.93, 18.57], [2.72, 5.78, 18.57], [4.06, 0.0, 18.61], [0.0, 0.0, 20.49], [2.72, 0.0, 20.49], [1.39, 1.89, 20.49], [1.39, 5.82, 20.49], [4.08, 0.03, 22.36], [2.74, 5.82, 22.5], [2.78, 1.97, 22.3], [4.07, 3.91, 22.37], [0.07, 3.82, 24.19], [2.78, 3.72, 24.28], [1.52, 5.67, 24.59], [1.39, 1.93, 24.14], [4.2, 3.49, 26.04], [2.74, 5.17, 26.48], [2.97, 13.7, 7.51], [4.17, 11.92, 7.06], [0.02, 11.63, 8.97], [2.74, 11.56, 8.87], [1.4, 13.5, 9.06], [1.37, 9.74, 8.92], [4.04, 11.51, 10.79], [2.65, 9.62, 10.83], [2.78, 13.43, 10.91], [4.05, 7.7, 10.91], [0.0, 7.7, 12.79], [2.72, 7.7, 12.79], [1.39, 9.59, 12.79], [1.39, 13.52, 12.79], [4.06, 7.7, 14.67], [2.72, 13.48, 14.71], [2.72, 9.63, 14.71], [4.06, 11.56, 14.75], [0.0, 11.56, 16.64], [2.72, 11.56, 16.64], [1.39, 13.44, 16.64], [1.39, 9.67, 16.64], [4.06, 11.56, 18.53], [2.72, 9.63, 18.57], [2.72, 13.48, 18.57], [4.06, 7.7, 18.61], [0.0, 7.7, 20.49], [2.72, 7.7, 20.49], [1.39, 9.59, 20.49], [1.39, 13.52, 20.49], [4.05, 7.74, 22.38], [2.75, 13.53, 22.45], [2.71, 9.69, 22.4], [4.06, 11.62, 22.43], [0.1, 11.69, 24.21], [2.81, 11.6, 24.38], [1.53, 13.55, 24.48], [1.43, 9.79, 24.32], [4.28, 11.71, 26.12], [2.85, 13.47, 26.4], [1.96, 3.56, 50.63], [2.87, 2.02, 49.05], [1.96, 3.56, 47.47], [2.88, 2.03, 44.41], [1.96, 3.57, 42.83], [2.88, 2.03, 41.25], [1.97, 3.57, 38.12], [2.88, 2.02, 36.54], [1.97, 3.56, 34.96], [2.9, 2.0, 31.78], [1.99, 3.56, 30.23], [2.89, 2.03, 28.62], [1.96, 6.64, 50.63], [2.87, 5.1, 49.05], [1.96, 6.64, 47.47], [2.88, 5.11, 44.41], [1.96, 6.65, 42.83], [2.88, 5.11, 41.25], [1.97, 6.65, 38.12], [2.88, 5.11, 36.54], [1.97, 6.65, 34.96], [2.89, 5.08, 31.83], [1.96, 6.66, 30.3], [2.88, 5.16, 28.69], [4.69, 5.1, 50.63], [0.15, 3.56, 49.05], [4.68, 5.1, 47.47], [0.15, 3.57, 44.41], [4.69, 5.11, 42.83], [0.15, 3.57, 41.25], [4.69, 5.11, 38.12], [0.16, 3.57, 36.54], [4.69, 5.11, 34.96], [0.17, 3.54, 31.81], [4.71, 5.11, 30.25], [0.2, 3.59, 28.67], [1.96, 9.72, 50.63], [2.87, 8.18, 49.05], [1.96, 9.72, 47.47], [2.88, 8.19, 44.41], [1.96, 9.73, 42.83], [2.88, 8.19, 41.25], [1.97, 9.73, 38.12], [2.88, 8.19, 36.54], [1.97, 9.73, 34.96], [2.88, 8.18, 31.89], [1.96, 9.72, 30.32], [2.88, 8.2, 28.72], [4.69, 8.18, 50.63], [0.15, 6.64, 49.05], [4.68, 8.18, 47.47], [0.15, 6.65, 44.41], [4.69, 8.19, 42.83], [0.15, 6.65, 41.25], [4.69, 8.19, 38.12], [0.16, 6.65, 36.54], [4.69, 8.19, 34.96], [0.15, 6.63, 31.87], [4.69, 8.19, 30.3], [0.17, 6.67, 28.69], [1.96, 12.81, 50.63], [2.87, 11.27, 49.05], [1.96, 12.81, 47.47], [2.88, 11.27, 44.41], [1.96, 12.81, 42.83], [2.88, 11.27, 41.25], [1.97, 12.81, 38.12], [2.88, 11.27, 36.54], [1.97, 12.81, 34.96], [2.88, 11.29, 31.88], [1.97, 12.8, 30.26], [2.87, 11.22, 28.73], [4.69, 11.27, 50.63], [0.15, 9.72, 49.05], [4.68, 11.27, 47.47], [0.15, 9.73, 44.41], [4.69, 11.27, 42.83], [0.15, 9.73, 41.25], [4.69, 11.27, 38.12], [0.16, 9.73, 36.54], [4.69, 11.27, 34.96], [0.15, 9.73, 31.89], [4.69, 11.27, 30.28], [0.16, 9.72, 28.71], [1.96, 0.48, 50.63], [2.87, 14.35, 49.05], [1.96, 0.48, 47.47], [2.88, 14.35, 44.41], [1.96, 0.49, 42.83], [2.88, 14.35, 41.25], [1.97, 0.48, 38.12], [2.88, 14.35, 36.54], [1.97, 0.48, 34.96], [2.9, 14.37, 31.78], [1.98, 0.48, 30.17], [2.89, 14.29, 28.57], [4.69, 14.35, 50.63], [0.15, 12.81, 49.05], [4.68, 14.35, 47.47], [0.15, 12.81, 44.41], [4.69, 14.35, 42.83], [0.15, 12.81, 41.25], [4.69, 14.35, 38.12], [0.16, 12.81, 36.54], [4.69, 14.35, 34.96], [0.16, 12.84, 31.83], [4.7, 14.35, 30.19], [0.18, 12.77, 28.68], [4.69, 2.02, 50.63], [0.15, 0.48, 49.05], [4.68, 2.02, 47.47], [0.15, 0.49, 44.41], [4.69, 2.03, 42.83], [0.15, 0.49, 41.25], [4.69, 2.02, 38.12], [0.16, 0.48, 36.54], [4.69, 2.02, 34.96], [0.18, 0.48, 31.77], [4.7, 2.02, 30.2], [0.16, 0.48, 28.59]], "largest_force_eV_per_A": 0.028}, "notes_on_the_results": {"warnings": ["Cu₃TaS₄'s bare levels, and so the dipole, are those of its partly filled plane, and may be far from a real surface's. So may the line-up, where the crystals hardly bond."]}, "run_times": ["structure search with the learned potential PET-MAD and D3 (200 atoms): 206 s on 16 vCPUs (Intel Xeon).", "r²SCAN+rVV10 potentials and edges of a bulk crystal in our DFT code, 2 runs (6 to 8 atoms): 7 to 9 s each on 16 vCPUs (AMD EPYC).", "HSE06 band edges of a bulk crystal in our DFT code, 2 runs (6 to 8 atoms): 10 to 15 s each on 16 vCPUs (AMD EPYC).", "r²SCAN+rVV10 relaxation of a slab in our DFT code, 3 runs (80 to 200 atoms): 94 to 827 s each on 16 vCPUs (AMD EPYC).", "r²SCAN+rVV10 single point of a slab in our DFT code, 3 runs (80 to 200 atoms): 52 to 576 s each on 16 vCPUs (AMD EPYC, Intel Xeon)."]}